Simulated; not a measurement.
{"series": "Local modes of Si on a site of Al paired with another defect, in rhombohedral LaAlO₃", "what_changes": "the partner, with the pair's charge", "about": "These values are gathered from the members' own records, and the series may have further members that aren't given here. A pair of members is compared in the methods that have both. The methods disagree on it if two put it in opposite orders, each by more than any stated margin, and it's otherwise too close to tell if one is within that margin. Signs are counted likewise. A percentage is null where the mean size is within the margin. Agreement between methods doesn't show that they're right.", "quantities": [{"quantity": "the harmonic wavenumber of the highest local vibrational mode of the defect's light atoms and their neighbours, in cm⁻¹", "methods_and_checks": ["Plane-wave PAW DFT in VASP, by finite displacements, in cells of 64 to 224 sites. Each method relaxes the defect itself, on one fixed lattice. A mode counts as local only outside the host's phonon bands, so a defect with none may still vibrate faster than one whose mode lies in a gap between them. Another method's value is for the mode that is highest in r²SCAN, though it may not be that method's own highest. It's r²SCAN's value times their ratio, which may be from a smaller cell or fewer k-points. A small v is a vacancy. For modes of heavier atoms, r²SCAN passed a check against 45 measured lines in semiconductors, with none in an oxide. It found no mode for one. Its harmonic values of the rest were 2.0% off on average and 9% at worst, and its changes between defects in one host were 8% off, with the right sign in 269 of the 270 that were over 3%. HSE06 was about 2% off, and PBEsol and RPBE 3 to 4% too low."], "members": [{"member": "Si_Al–v_Al(-2)", "note": "In r²SCAN it lies 4% above the host's phonon bands, but so near them that the longest longitudinal optical waves, which the cell lacks, may reach it. The light atom with the largest share is Si (14%), which is nearest to O at 1.72 Å and O at 1.78 Å.", "r²SCAN": 797.0, "HSE06": 799.0, "PBEsol": 773.0, "RPBE": 781.0}, {"member": "Si_Al–v_La(-2)", "note": "In r²SCAN no such mode was found."}, {"member": "N_O–Si_Al(+4)", "note": "In r²SCAN it lies 36% above the host's phonon bands. The light atom with the largest share is Si (36%), which is nearest to O at 1.60 Å and O at 1.60 Å.", "r²SCAN": 1040.0, "HSE06": 1058.0, "PBEsol": 1015.0, "RPBE": 1018.0}, {"member": "Mg_Al–Si_Al(0)", "note": "In r²SCAN it lies 2% above the host's phonon bands, but so near them that the longest longitudinal optical waves, which the cell lacks, may reach it. It's mostly a motion of the atoms about the light ones.", "r²SCAN": 783.0, "HSE06": 782.0, "PBEsol": 760.0, "RPBE": 772.0}, {"member": "Ca_La–Si_Al(0)", "note": "In r²SCAN no such mode was found."}, {"member": "Si_Al–Sr_La(0)", "note": "In r²SCAN no such mode was found."}, {"member": "Hf_Al–Si_Al(+2)", "note": "In r²SCAN no such mode was found."}], "agreement": {"margin": 10.0, "all methods": {"on_each_member's_sign": {"agree": 3, "disagree": 0}, "on_each_pair's_order": {"agree": 2, "disagree": 0, "too_close_to_tell": 1}}, "HSE06 against r²SCAN": {"on_each_member's_sign": {"agree": 3, "disagree": 0}, "on_each_pair's_order": {"agree": 3, "disagree": 0}, "mean_difference": 6.33, "mean_absolute_difference_as_percent_of_the_mean_size": 0.8, "mean_absolute_difference_in_changes_between_members_as_percent_of_their_mean_size": 7.4}, "PBEsol against r²SCAN": {"on_each_member's_sign": {"agree": 3, "disagree": 0}, "on_each_pair's_order": {"agree": 3, "disagree": 0}, "mean_difference": -24.0, "mean_absolute_difference_as_percent_of_the_mean_size": 2.7, "mean_absolute_difference_in_changes_between_members_as_percent_of_their_mean_size": 0.8}, "RPBE against r²SCAN": {"on_each_member's_sign": {"agree": 3, "disagree": 0}, "on_each_pair's_order": {"agree": 2, "disagree": 0, "too_close_to_tell": 1}, "mean_difference": -16.3, "mean_absolute_difference_as_percent_of_the_mean_size": 1.9, "mean_absolute_difference_in_changes_between_members_as_percent_of_their_mean_size": 4.3}}}]}